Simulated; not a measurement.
{"series": "Paramagnetic pairs with an interstitial H in wurtzite AlN, at the charge +1", "what_changes": "its partner (a small v is a vacancy)", "about": "These values are gathered from the members' own records, and the series may have further members that aren't given here. A pair of members is compared in the methods that have both. The methods disagree on it if two put it in opposite orders, each by more than any stated margin, and it's otherwise too close to tell if one is within that margin. Signs are counted likewise. A percentage is null where the mean size is within the margin. Agreement between methods doesn't show that they're right.", "quantities": [{"quantity": "the principal hyperfine coupling of ²⁷Al, for the shell and along the axis where it's largest in HSE06, in MHz", "methods_and_checks": ["These are calculated by DFT in VASP, in HSE06, a dielectric-dependent PBE0, r²SCAN and PBEsol, all at HSE06's static structure, with no spin–orbit coupling. Even in the hybrids, a small isotropic part can be off by tens of per cent or more for that reason, as each record's tests on radicals show. Each cell has one k-point. For the same spin density a coupling goes as 1/S. Against measured couplings, HSE06's median error in size was 7% for nuclei other than transition-metal guests' own, which passed our check, and 39% for those, which missed it: d³ and d⁵ ions were too small, and the d⁷ and d⁸ ions of Co, Ni and Cu too large."], "members": [{"member": "C_N, S = 1/2", "HSE06": -42.9, "DD-PBE0": -42.7, "r²SCAN": -37.4, "PBEsol": -20.9}, {"member": "Ca_Al, S = 1/2", "HSE06": -29.4, "DD-PBE0": -29.3, "r²SCAN": -27.7, "PBEsol": -19.6}, {"member": "Ge_Al, S = 1/2", "note": "never the lowest charge. In PBEsol this coupling differs between the one k-point and a mesh by 16% of the larger.", "HSE06": 33.9, "DD-PBE0": 34.3, "r²SCAN": 36.6, "PBEsol": 38.0}, {"member": "Hf_Al, S = 1/2", "note": "never the lowest charge. In PBEsol this coupling differs between the one k-point and a mesh by 12% of the larger.", "HSE06": 31.6, "DD-PBE0": 32.0, "r²SCAN": 34.2, "PBEsol": 34.0}, {"member": "Li_Al, S = 1", "note": "another state is close", "HSE06": -14.7, "DD-PBE0": -14.6, "r²SCAN": -14.2, "PBEsol": -11.0}, {"member": "Mg_Al, S = 1/2", "HSE06": -30.0, "DD-PBE0": -29.7, "r²SCAN": -23.8, "PBEsol": -15.1}, {"member": "N_i, S = 1/2", "HSE06": 51.3, "DD-PBE0": 51.8, "r²SCAN": 52.4, "PBEsol": 51.1}, {"member": "O_N, S = 1/2", "note": "never the lowest charge. In PBEsol this coupling differs between the one k-point and a mesh by 11% of the larger.", "HSE06": 33.3, "DD-PBE0": 33.8, "r²SCAN": 36.1, "PBEsol": 36.8}, {"member": "Ti_Al, S = 1/2", "note": "the PAW file's error in its metal's a is large; never the lowest charge", "HSE06": 18.6, "DD-PBE0": 18.9, "r²SCAN": 21.1, "PBEsol": 22.5}, {"member": "Zn_Al, S = 1/2", "HSE06": -24.2, "DD-PBE0": -23.9, "r²SCAN": -20.0, "PBEsol": -13.5}, {"member": "Zr_Al, S = 1/2", "note": "a small coupling of Zr is rough; never the lowest charge. In PBEsol this coupling differs between the one k-point and a mesh by 12% of the larger.", "HSE06": 31.5, "DD-PBE0": 31.9, "r²SCAN": 34.2, "PBEsol": 33.8}, {"member": "v_Al, S = 3/2", "note": "another state is close", "HSE06": -10.1, "DD-PBE0": -10.1, "r²SCAN": -10.1, "PBEsol": -8.51}, {"member": "v_N, S = 1/2", "note": "never the lowest charge", "HSE06": 285.0, "DD-PBE0": 285.0, "r²SCAN": 303.0, "PBEsol": 286.0}], "agreement": {"margin": 1.0, "all methods": {"on_each_member's_sign": {"agree": 13, "disagree": 0}, "on_each_pair's_order": {"agree": 75, "disagree": 0, "too_close_to_tell": 3}}, "DD-PBE0 against HSE06": {"on_each_member's_sign": {"agree": 13, "disagree": 0}, "on_each_pair's_order": {"agree": 75, "disagree": 0, "too_close_to_tell": 3}, "mean_difference": 0.269, "mean_absolute_difference_as_percent_of_the_mean_size": 0.5, "mean_absolute_difference_in_changes_between_members_as_percent_of_their_mean_size": 0.3}, "r²SCAN against HSE06": {"on_each_member's_sign": {"agree": 13, "disagree": 0}, "on_each_pair's_order": {"agree": 75, "disagree": 0, "too_close_to_tell": 3}, "mean_difference": 3.88, "mean_absolute_difference_as_percent_of_the_mean_size": 7.9, "mean_absolute_difference_in_changes_between_members_as_percent_of_their_mean_size": 5.5}, "PBEsol against HSE06": {"on_each_member's_sign": {"agree": 13, "disagree": 0}, "on_each_pair's_order": {"agree": 75, "disagree": 0, "too_close_to_tell": 3}, "mean_difference": 6.13, "mean_absolute_difference_as_percent_of_the_mean_size": 12.6, "mean_absolute_difference_in_changes_between_members_as_percent_of_their_mean_size": 9.0}}}, {"quantity": "the principal hyperfine coupling of ¹⁴N, for the shell and along the axis where it's largest in HSE06, in MHz", "methods_and_checks": ["These are calculated by DFT in VASP, in HSE06, a dielectric-dependent PBE0, r²SCAN and PBEsol, all at HSE06's static structure, with no spin–orbit coupling. Even in the hybrids, a small isotropic part can be off by tens of per cent or more for that reason, as each record's tests on radicals show. Each cell has one k-point. For the same spin density a coupling goes as 1/S. Against measured couplings, HSE06's median error in size was 7% for nuclei other than transition-metal guests' own, which passed our check, and 39% for those, which missed it: d³ and d⁵ ions were too small, and the d⁷ and d⁸ ions of Co, Ni and Cu too large."], "members": [{"member": "C_N, S = 1/2", "HSE06": 9.75, "DD-PBE0": 9.67, "r²SCAN": 11.2, "PBEsol": 8.59}, {"member": "Ca_Al, S = 1/2", "HSE06": 94.4, "DD-PBE0": 93.7, "r²SCAN": 110.0, "PBEsol": 64.4}, {"member": "Ge_Al, S = 1/2", "note": "never the lowest charge", "HSE06": 21.2, "DD-PBE0": 21.1, "r²SCAN": 23.2, "PBEsol": 19.1}, {"member": "Hf_Al, S = 1/2", "note": "never the lowest charge", "HSE06": 22.4, "DD-PBE0": 22.2, "r²SCAN": 24.9, "PBEsol": 19.5}, {"member": "Li_Al, S = 1", "note": "another state is close", "HSE06": 44.7, "DD-PBE0": 44.4, "r²SCAN": 52.7, "PBEsol": 31.6}, {"member": "Mg_Al, S = 1/2", "note": "In PBEsol this coupling differs between the one k-point and a mesh by 11% of the larger.", "HSE06": 75.3, "DD-PBE0": 74.3, "r²SCAN": 73.7, "PBEsol": 39.8}, {"member": "N_i, S = 1/2", "HSE06": 92.1, "DD-PBE0": 91.0, "r²SCAN": 110.0, "PBEsol": 72.6}, {"member": "O_N, S = 1/2", "note": "never the lowest charge", "HSE06": 24.7, "DD-PBE0": 24.6, "r²SCAN": 27.2, "PBEsol": 22.2}, {"member": "Ti_Al, S = 1/2", "note": "the PAW file's error in its metal's a is large; never the lowest charge", "HSE06": -4.73, "DD-PBE0": -4.7, "r²SCAN": -3.18, "PBEsol": -5.19}, {"member": "Zn_Al, S = 1/2", "HSE06": 60.8, "DD-PBE0": 59.8, "r²SCAN": 61.2, "PBEsol": 34.7}, {"member": "Zr_Al, S = 1/2", "note": "a small coupling of Zr is rough; never the lowest charge", "HSE06": 22.5, "DD-PBE0": 22.4, "r²SCAN": 25.1, "PBEsol": 19.6}, {"member": "v_Al, S = 3/2", "note": "another state is close", "HSE06": 33.3, "DD-PBE0": 33.1, "r²SCAN": 40.6, "PBEsol": 27.6}, {"member": "v_N, S = 1/2", "note": "never the lowest charge", "HSE06": 21.6, "DD-PBE0": 21.6, "r²SCAN": 23.5, "PBEsol": 20.7}], "agreement": {"margin": 1.0, "all methods": {"on_each_member's_sign": {"agree": 13, "disagree": 0}, "on_each_pair's_order": {"agree": 71, "disagree": 3, "too_close_to_tell": 4}}, "DD-PBE0 against HSE06": {"on_each_member's_sign": {"agree": 13, "disagree": 0}, "on_each_pair's_order": {"agree": 74, "disagree": 0, "too_close_to_tell": 4}, "mean_difference": -0.373, "mean_absolute_difference_as_percent_of_the_mean_size": 0.9, "mean_absolute_difference_in_changes_between_members_as_percent_of_their_mean_size": 1.3}, "r²SCAN against HSE06": {"on_each_member's_sign": {"agree": 13, "disagree": 0}, "on_each_pair's_order": {"agree": 73, "disagree": 0, "too_close_to_tell": 5}, "mean_difference": 4.78, "mean_absolute_difference_as_percent_of_the_mean_size": 12.4, "mean_absolute_difference_in_changes_between_members_as_percent_of_their_mean_size": 17.1}, "PBEsol against HSE06": {"on_each_member's_sign": {"agree": 13, "disagree": 0}, "on_each_pair's_order": {"agree": 71, "disagree": 1, "too_close_to_tell": 6}, "mean_difference": -11.0, "mean_absolute_difference_as_percent_of_the_mean_size": 27.1, "mean_absolute_difference_in_changes_between_members_as_percent_of_their_mean_size": 38.1}}}]}